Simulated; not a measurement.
{"subject": "Diffusion of O along the coincidence interface of Ir(111) with Ti-terminated TiN(111)", "series": ["Solutes and the host's own atoms diffusing along the coincidence interface of Ir(111) with Ti-terminated TiN(111), in which the moving element changes", "Diffusion of O along interfaces of Ir (fcc), in which the liner or cap changes"], "method": "Plane-wave PAW r²SCAN, at a cutoff of 570 eV, with no spin–orbit coupling, zero-point energy, tunnelling or entropy. The periodic cell has 187 sites and one defect, 10.9 Å from its images. Its size is fixed, as are the atoms at its second interface, 13.4 Å away through the Ir and 9.4 Å on the other side. The perfect crystal's cell has 108 sites, and meshes that are about as dense. A learned potential proposed the defect's forms and the hops between them, some of several atoms at once, from 4.5 Å into the Ir, where heights are negative, to 1.0 Å beyond the interface. The guest wasn't tried on the sites of the TiN or inside that, where it may lie lower. An optimiser of ours then relaxed on r²SCAN's forces the forms that might be lowest, and the forms and saddles of the lowest routes, aiming at 0.03 eV/Å, on 4 k-points and with a Gaussian smearing of 0.25 eV. Those runs had no spin. Hops in which atoms pass from site to site in a ring round the cell were left out. Each relaxed hop was traced from end to end, in steps that move no atom by more than about 1 Å, so a short one may have no points but its ends and its top. No frequencies were calculated. Each energy is a single point on 25 k-points, with a search for lower electronic states, extrapolated from a smearing of 0.15 eV. There the program solves a few k-points and interpolates to the rest, and the search's trials take a coarser mesh. The other methods are such single points on r²SCAN's deciding structures, on 25 k-points, scaled to their own volume of Ir: PBEsol (510 eV, lengths × 0.9959) and RPBE (510 eV, lengths × 1.011). Lengths, charges and moments are r²SCAN's. A route is a chain of hops that carries O on without end, at least partly along the named direction, and its migration barrier is its highest point over that defect's lowest form. Each activation energy counts from the lowest state in its own cell, so where the interface binds the mover it can have a higher one than the crystal and still carry more. An activation energy adds the cost of forming that defect from the lowest state of O in the same cell, with the host's atoms taken from or given to the perfect crystal. O was made to travel only as an interstitial.", "known_errors": "In random cases without a gap, a second search, twice as hard and on another potential, changed the easiest direction's value by 0.03 eV on average (2% of the mean value), and by over 0.1 eV in 4 of 32, and the other direction's by 0.02 eV on average (1% of the mean value), and by over 0.1 eV in 3 of 32. In tests, mostly of metals' grain boundaries, a new search in a cell of about twice the area changed the easiest direction's value by 0.15 eV on average (8% of the mean value), and by over 0.1 eV in 7 of 12, and the other direction's by 0.13 eV on average (6% of the mean value), and by over 0.1 eV in 3 of 11. One ordered boundary or interface at 0 K isn't a real one, which is more disordered and has many routes.", "lab_check": "This sort missed its lab check, of activation energies along wires' interfaces. Differences between liners or caps were off by 0.39 eV, or 128% of their measured size. Real liners and caps are often amorphous, and ours are crystals.", "clean_interface": {"method": "r²SCAN", "surface_cells_of_wire_and_partner": [16, 13], "angle_between_their_shortest_lattice_vectors_deg": 13.9, "wire_strain_percent": 0, "partner_principal_strains_percent": [0.8, 0.8], "wire_thickness_A": 13.4, "partner_thickness_A": 9.4, "wire_atoms_in_a_full_layer": 16, "wire_atoms_added_at_the_interface": 0, "wires_outer_layers": [{"atoms": 16, "spacing_from_the_partners_first_layer_A": 2.2}], "pairs_across_the_interface": {"Ir-N": {"shortest_A": 3.36}, "Ir-Ti": {"shortest_A": 2.41, "within_3.61_A": {"pairs_per_nm2": 46.9, "mean_A": 2.88}}}, "work_of_separation_J_m2": 5.85, "work_of_parting_one_layer_within_the_wire_J_m2": 3.65, "found_by": "learned potentials' searches over translations and the number of the wire's atoms, with the lowest forms relaxed in r²SCAN. The orientation and termination were chosen, and the interface was kept sharp."}, "doubts": ["Some of these results are doubtful; see the notes after them."], "in_the_perfect_crystal": [{"defect": "O on a site", "searched": {"PET-MAD": {"starts": 5, "forms": 1}, "r²SCAN": {"forms": 1}}, "forms": [{"form": "A", "O": {"neighbours_A": {"Ir": [1.98, 1.98, 1.98]}, "next_atom_beyond_those_A": 2.99, "Voronoi_volume_A3": 13.6, "from_the_nearest_Ir_site_A": 1.2, "Bader_charge_e": -0.85}, "over_the_lowest_form_eV": {"r²SCAN": 0.0}}], "lowest_form_over_the_lowest_state_of_O_here_eV": {"r²SCAN": 0.0, "PBEsol": 0.0, "RPBE": 0.0}}, {"defect": "O as an interstitial", "searched": {"PET-MAD": {"starts": 23, "forms": 2, "paths": 8}, "r²SCAN": {"forms": 2, "paths": 2}}, "forms": [{"form": "A", "O": {"neighbours_A": {"Ir": [1.94, 1.94, 1.94, 1.94]}, "next_atom_beyond_those_A": 3.19, "Voronoi_volume_A3": 10.7, "Bader_charge_e": -0.95}, "over_the_lowest_form_eV": {"r²SCAN": 0.0}}, {"form": "B", "O": {"neighbours_A": {"Ir": [1.91, 1.92, 2.1, 2.11, 2.46, 2.48]}, "next_atom_beyond_those_A": 2.92, "Voronoi_volume_A3": 9.6, "Bader_charge_e": -0.93}, "over_the_lowest_form_eV": {"r²SCAN": 2.51}}], "lowest_form_over_the_lowest_state_of_O_here_eV": {"r²SCAN": 0.3, "PBEsol": 0.3, "RPBE": 0.42}, "main_hops": [{"hop": 1, "between_forms": ["A", "B"], "atoms_that_move_A": [["O", 1.28]], "O_at_the_top": {"neighbours_A": {"Ir": [1.91, 1.91, 1.91]}, "next_atom_beyond_those_A": 2.51, "Voronoi_volume_A3": 9.9, "Bader_charge_e": -0.94}, "top_over_its_two_ends_eV": {"r²SCAN": [2.56, 0.05]}, "top_over_the_lowest_form_eV": {"r²SCAN": 2.56}}], "lowest_route_in_any_direction": {"hops_in_a_repeat": 2, "repeat_A": 2.72, "highest_hop": 1, "migration_barrier_eV": {"r²SCAN": 2.56, "PBEsol": 2.35, "RPBE": 2.21}}}], "at_the_interface": [{"defect": "O on a site", "searched": {"PET-MAD": {"starts": 28, "forms": 13}, "r²SCAN": {"forms": 1}}, "forms": [{"form": "A", "O": {"height_A": 0.14, "neighbours_A": {"Ti": [1.93, 1.97, 1.98], "Ir": [2.15]}, "next_atom_beyond_those_A": 2.67, "Voronoi_volume_A3": 12.4, "from_the_nearest_Ir_site_A": 1.46, "Bader_charge_e": -1.19}, "over_the_lowest_form_eV": {"r²SCAN": 0.0}}], "lowest_form_over_the_lowest_state_of_O_here_eV": {"r²SCAN": 0.45, "PBEsol": 0.59, "RPBE": 0.37}}, {"defect": "O as an interstitial", "searched": {"PET-MAD": {"starts": 166, "forms": 43, "paths": 81}, "r²SCAN": {"forms": 9, "paths": 8, "further_tops_looked_at": 2}}, "forms": [{"form": "A", "O": {"height_A": 0.55, "neighbours_A": {"Ti": [1.88, 1.89, 1.94], "Ir": [1.94]}, "next_atom_beyond_those_A": 2.49, "Voronoi_volume_A3": 9.5, "Bader_charge_e": -1.18}, "over_the_lowest_form_eV": {"r²SCAN": 0.0}}, {"form": "B", "O": {"height_A": 0.51, "neighbours_A": {"Ti": [1.86, 1.94, 1.95], "Ir": [1.98]}, "next_atom_beyond_those_A": 2.45, "Voronoi_volume_A3": 9.6, "Bader_charge_e": -1.17}, "over_the_lowest_form_eV": {"r²SCAN": 0.02}}, {"form": "C", "O": {"height_A": 0.51, "neighbours_A": {"Ti": [1.87, 1.91, 1.98], "Ir": [2.01]}, "next_atom_beyond_those_A": 2.48, "Voronoi_volume_A3": 9.4, "Bader_charge_e": -1.16}, "over_the_lowest_form_eV": {"r²SCAN": 0.1}}, {"form": "D", "O": {"height_A": 0.53, "neighbours_A": {"Ti": [1.88, 1.9, 1.97], "Ir": [2.0]}, "next_atom_beyond_those_A": 2.45, "Voronoi_volume_A3": 9.2, "Bader_charge_e": -1.16}, "over_the_lowest_form_eV": {"r²SCAN": 0.47}}, {"form": "E", "O": {"height_A": 0.24, "neighbours_A": {"Ti": [1.96, 1.98, 1.98], "Ir": [2.07, 2.24], "N": [2.24]}, "next_atom_beyond_those_A": 2.56, "Voronoi_volume_A3": 9.5, "Bader_charge_e": -1.17}, "over_the_lowest_form_eV": {"r²SCAN": 0.74}}, {"form": "F", "O": {"height_A": 0.41, "neighbours_A": {"Ti": [1.86, 1.91, 1.98], "Ir": [1.91], "N": [2.17]}, "next_atom_beyond_those_A": 2.81, "Voronoi_volume_A3": 9.5, "Bader_charge_e": -1.17}, "over_the_lowest_form_eV": {"r²SCAN": 0.74}}, {"form": "G", "O": {"height_A": 0.41, "neighbours_A": {"Ti": [1.86, 1.92, 1.98], "Ir": [1.9], "N": [2.17]}, "next_atom_beyond_those_A": 2.77, "Voronoi_volume_A3": 9.5, "Bader_charge_e": -1.17}, "over_the_lowest_form_eV": {"r²SCAN": 0.82}}], "lowest_form_over_the_lowest_state_of_O_here_eV": {"r²SCAN": 0.0, "PBEsol": 0.0, "RPBE": 0.0}, "main_hops": [{"hop": 1, "between_forms": ["F", "D"], "atoms_that_move_A": [["O", 1.39]], "O_at_the_top": {"height_A": 0.47, "neighbours_A": {"Ti": [1.82, 1.86], "Ir": [1.92]}, "next_atom_beyond_those_A": 2.23, "Voronoi_volume_A3": 10.0, "Bader_charge_e": -1.15}, "top_over_its_two_ends_eV": {"r²SCAN": [0.4, 0.68]}, "top_over_the_lowest_form_eV": {"r²SCAN": 1.15}}, {"hop": 2, "between_forms": ["E", "C"], "atoms_that_move_A": [["O", 1.85]], "O_at_the_top": {"height_A": 0.46, "neighbours_A": {"Ti": [1.81, 1.92], "Ir": [1.98], "N": [2.26]}, "next_atom_beyond_those_A": 2.59, "Voronoi_volume_A3": 10.1, "Bader_charge_e": -1.13}, "top_over_its_two_ends_eV": {"r²SCAN": [0.45, 1.09]}, "top_over_the_lowest_form_eV": {"r²SCAN": 1.19}}, {"hop": 3, "between_forms": ["C", "F"], "atoms_that_move_A": [["O", 1.95]], "O_at_the_top": {"height_A": 0.12, "neighbours_A": {"Ti": [1.93, 1.95, 2.37], "Ir": [2.05, 2.18, 2.36], "N": [2.35]}, "next_atom_beyond_those_A": 3.09, "Voronoi_volume_A3": 9.6, "Bader_charge_e": -1.16}, "top_over_its_two_ends_eV": {"r²SCAN": [1.34, 0.69]}, "top_over_the_lowest_form_eV": {"r²SCAN": 1.43}}, {"hop": 4, "between_forms": ["D", "G"], "atoms_that_move_A": [["O", 1.79]], "O_at_the_top": {"height_A": 0.38, "neighbours_A": {"Ti": [1.85, 1.88], "Ir": [1.98]}, "next_atom_beyond_those_A": 2.27, "Voronoi_volume_A3": 9.4, "Bader_charge_e": -1.14}, "top_over_its_two_ends_eV": {"r²SCAN": [1.2, 0.85]}, "top_over_the_lowest_form_eV": {"r²SCAN": 1.67}}], "lowest_route_along_[-101]": {"hops_in_a_repeat": 8, "repeat_A": {"[-101]": 5.44, "[1-21]": 9.42}, "highest_hop": 4, "migration_barrier_eV": {"r²SCAN": 1.67, "PBEsol": 1.47, "RPBE": 1.43}}, "lowest_route_along_[1-21]": {"hops_in_a_repeat": 8, "repeat_A": {"[-101]": 5.44, "[1-21]": 9.42}, "highest_hop": 4, "migration_barrier_eV": {"r²SCAN": 1.67, "PBEsol": 1.47, "RPBE": 1.43}}}], "result": {"in the perfect crystal": {"carried_in_r²SCAN_by": "O as an interstitial", "activation_energy_eV": {"r²SCAN": 2.86, "PBEsol": 2.65, "RPBE": 2.63}}, "along [-101]": {"carried_in_r²SCAN_by": "O as an interstitial", "activation_energy_eV": {"r²SCAN": 1.67, "PBEsol": 1.47, "RPBE": 1.43}}, "along [1-21]": {"carried_in_r²SCAN_by": "O as an interstitial", "activation_energy_eV": {"r²SCAN": 1.67, "PBEsol": 1.47, "RPBE": 1.43}}, "segregation_energy_eV_negative_if_bound": {"r²SCAN": -3.21, "PBEsol": -3.29, "RPBE": -2.91}, "easiest_top_over_the_lowest_state_in_the_perfect_crystal_eV": {"r²SCAN": -1.54, "PBEsol": -1.82, "RPBE": -1.48}, "easiest_direction_less_the_perfect_crystal_eV": {"r²SCAN": -1.2, "PBEsol": -1.18, "RPBE": -1.2}, "agreement": "The methods agree on the sign. In r²SCAN, PBEsol and RPBE the activation energy is lower along the interface. They span 0.02 eV, or 2% of the largest.", "with_the_segregation_energy_counted": {"about": "That difference plus the segregation energy is the change in the activation energy of the flux of O, while it's dilute and in equilibrium with the perfect crystal. A strongly bound one soon fills its sites, and then gains less.", "easiest_direction_less_the_perfect_crystal_eV": {"r²SCAN": -4.4, "PBEsol": -4.47, "RPBE": -4.11}, "agreement": "The methods agree on the sign. In r²SCAN, PBEsol and RPBE that flux has a lower activation energy along the interface. They span 0.36 eV, or 8% of the largest."}, "log10_rates": {"about": "The common logarithm of (kT/h) exp(−E/kT), per second, with that activation energy as E. The prefactor is assumed, and entropies and correlation are left out, so it may be off by a few powers of ten.", "at_100_C": {"easiest direction": {"r²SCAN": -9.7, "PBEsol": -7.0, "RPBE": -6.4, "spread": 3.3}, "perfect crystal": {"r²SCAN": -25.7, "PBEsol": -22.9, "RPBE": -22.6, "spread": 3.1}}, "at_400_C": {"easiest direction": {"r²SCAN": 0.6, "PBEsol": 2.1, "RPBE": 2.4, "spread": 1.8}, "perfect crystal": {"r²SCAN": -8.3, "PBEsol": -6.7, "RPBE": -6.5, "spread": 1.8}}}}, "structures": {"of": "O as an interstitial, at the interface, relaxed in r²SCAN", "cell_A": [[10.8748, 0.0, 0.0], [-5.4374, 9.4178, 0.0], [5.4374, -3.1393, 22.7769]], "interface_at_z_A": 11.39, "symbols": "Ir Ir Ir Ir Ir Ir Ir Ir Ir Ir Ir Ir Ir Ir Ir Ir N N N N N N N N N N N N N Ti Ti Ti Ti Ti Ti Ti Ti Ti Ti Ti Ti Ti Ir Ir Ir Ir Ir Ir Ir Ir Ir Ir Ir Ir Ir Ir Ir Ir Ir Ir Ir Ir Ir Ir Ir Ir Ir Ir Ir Ir Ir Ir Ir Ir Ir Ir Ir Ir Ir Ir Ir Ir Ir Ir Ir Ir Ir Ir Ir Ir Ir Ir Ir Ir Ir Ir Ir Ir Ir Ir Ir Ir Ir Ir Ir Ir Ir Ir Ir Ir Ir Ir Ir Ir Ir Ir Ir Ir Ir Ir Ir Ir Ti Ti Ti Ti Ti Ti Ti Ti Ti Ti Ti Ti Ti N N N N N N N N N N N N N Ti Ti Ti Ti Ti Ti Ti Ti Ti Ti Ti Ti Ti N N N N N N N N N N N N N Ti Ti Ti Ti Ti Ti Ti Ti Ti Ti Ti Ti Ti O", "lowest_form_A": [[-0.0, 6.28, 21.84], [4.01, -0.76, 21.88], [2.68, 1.65, 21.89], [1.41, 3.98, 21.88], [2.77, 6.32, 21.88], [6.72, -0.77, 21.88], [5.36, 1.6, 22.01], [4.14, 3.97, 22.01], [5.53, 6.27, 21.89], [9.54, -0.8, 21.83], [8.1, 1.49, 21.89], [6.81, 3.85, 22.01], [8.18, 6.21, 21.88], [12.23, -0.75, 21.83], [10.84, 1.55, 21.83], [9.53, 3.86, 21.88], [10.06, 3.41, 18.51], [12.15, 1.18, 18.54], [2.07, 4.09, 18.52], [14.24, -1.0, 18.51], [4.22, 1.89, 18.58], [4.96, 4.81, 18.58], [-0.0, 6.28, 18.48], [6.3, -0.26, 18.52], [7.12, 2.71, 18.58], [7.94, 5.58, 18.52], [8.32, -2.42, 18.51], [9.21, 0.51, 18.54], [11.26, -1.7, 18.54], [8.82, 2.23, 19.69], [10.87, -0.0, 19.68], [11.68, 2.86, 19.7], [12.95, -2.13, 19.7], [2.96, 0.66, 19.69], [3.66, 3.53, 19.69], [9.62, 5.13, 19.69], [5.07, -1.48, 19.69], [5.98, 1.4, 19.69], [6.66, 4.48, 19.69], [1.62, 5.77, 19.69], [8.0, -0.73, 19.7], [4.53, 6.53, 19.69], [-4.08, 8.66, 1.37], [-0.02, 1.56, 1.37], [-1.4, 3.92, 1.4], [-2.72, 6.32, 1.4], [-1.34, 8.67, 1.4], [2.7, 1.57, 1.36], [1.32, 3.9, 1.39], [0.0, 6.28, 1.44], [1.4, 8.61, 1.39], [5.46, 1.57, 1.35], [4.06, 3.9, 1.36], [2.74, 6.24, 1.4], [4.1, 8.62, 1.37], [8.16, 1.56, 1.36], [6.78, 3.94, 1.36], [5.44, 6.29, 1.36], [-2.72, 7.87, 3.59], [1.36, 0.79, 3.58], [-0.02, 3.13, 3.59], [-1.37, 5.49, 3.6], [0.01, 7.85, 3.6], [4.09, 0.8, 3.57], [2.72, 3.13, 3.58], [1.36, 5.48, 3.6], [2.73, 7.83, 3.58], [6.79, 0.78, 3.57], [5.44, 3.13, 3.57], [4.09, 5.48, 3.59], [5.44, 7.84, 3.58], [9.51, 0.78, 3.58], [8.14, 3.13, 3.58], [6.8, 5.49, 3.58], [-1.36, 7.07, 5.79], [2.73, 0.0, 5.79], [1.36, 2.34, 5.8], [-0.01, 4.69, 5.79], [1.37, 7.05, 5.79], [5.46, 0.0, 5.79], [4.08, 2.34, 5.8], [2.71, 4.68, 5.8], [4.07, 7.05, 5.79], [8.16, 0.0, 5.78], [6.8, 2.36, 5.8], [5.43, 4.7, 5.79], [6.79, 7.07, 5.78], [10.87, 0.0, 5.79], [9.51, 2.35, 5.8], [8.14, 4.72, 5.8], [-0.0, 6.27, 7.96], [4.12, -0.76, 7.98], [2.74, 1.57, 8.02], [1.34, 3.88, 8.0], [2.71, 6.22, 8.0], [6.84, -0.78, 7.98], [5.46, 1.58, 8.02], [4.08, 3.9, 8.02], [5.43, 6.24, 7.99], [9.51, -0.8, 7.99], [8.14, 1.57, 8.02], [6.78, 3.92, 8.0], [8.14, 6.31, 7.98], [12.26, -0.75, 7.98], [10.85, 1.57, 8.03], [9.48, 3.94, 8.0], [1.3, 5.45, 10.17], [0.07, 7.82, 10.16], [4.14, 0.76, 10.3], [2.67, 3.09, 10.31], [4.02, 5.42, 10.34], [2.75, 7.76, 10.29], [6.86, 0.75, 10.3], [5.44, 3.13, 10.34], [6.8, 5.52, 10.25], [5.47, 7.84, 10.02], [9.52, 0.74, 10.37], [8.13, 3.19, 10.29], [-1.38, 5.56, 10.17], [-2.65, 7.9, 10.27], [1.34, 0.81, 10.35], [-0.09, 3.14, 10.29], [7.54, 7.14, 12.49], [9.65, 4.93, 12.5], [4.9, -1.41, 12.5], [0.91, 2.9, 12.5], [1.76, 5.87, 12.5], [7.93, -0.67, 12.51], [2.87, 0.72, 12.5], [3.81, 3.63, 12.5], [4.55, 6.47, 12.53], [10.86, 0.11, 12.51], [5.8, 1.47, 12.49], [6.68, 4.3, 12.49], [8.78, 2.14, 12.5], [-1.66, 6.7, 13.63], [0.47, 4.6, 13.63], [1.21, 7.52, 13.62], [2.54, 2.41, 13.69], [3.34, 5.3, 13.71], [9.56, -1.17, 13.72], [4.58, 0.25, 13.67], [5.44, 3.13, 13.7], [6.25, 5.98, 13.72], [12.56, -0.5, 13.71], [7.5, 1.0, 13.68], [8.36, 3.84, 13.67], [10.48, 1.72, 13.68], [7.96, 5.53, 14.86], [10.05, 3.38, 14.86], [-0.0, 6.28, 14.82], [12.14, 1.22, 14.9], [2.1, 4.11, 14.85], [2.9, 7.02, 14.89], [3.35, -0.97, 14.88], [4.19, 1.92, 14.87], [5.0, 4.81, 14.88], [11.28, -1.69, 14.9], [6.26, -0.23, 14.84], [7.11, 2.67, 14.86], [9.18, 0.51, 14.9], [9.62, 5.08, 16.09], [11.72, 2.9, 16.1], [1.67, 5.8, 16.09], [2.94, 0.71, 16.11], [3.76, 3.61, 16.12], [4.58, 6.52, 16.11], [5.02, -1.46, 16.08], [5.86, 1.45, 16.12], [6.68, 4.34, 16.12], [12.96, -2.19, 16.09], [7.93, -0.71, 16.1], [8.78, 2.19, 16.11], [10.87, 0.0, 16.1], [8.36, 3.87, 17.34], [10.47, 1.69, 17.32], [0.42, 4.59, 17.33], [12.54, -0.5, 17.32], [2.51, 2.4, 17.34], [3.33, 5.31, 17.35], [9.19, 6.75, 17.33], [4.61, 0.23, 17.34], [5.44, 3.14, 17.38], [6.25, 6.04, 17.34], [6.68, -1.93, 17.33], [7.54, 0.98, 17.34], [9.6, -1.2, 17.32], [5.79, 7.76, 11.94]], "top_of_the_easiest_route_A": [[-0.0, 6.28, 21.84], [4.01, -0.76, 21.88], [2.68, 1.65, 21.89], [1.41, 3.98, 21.88], [2.77, 6.32, 21.88], [6.72, -0.77, 21.88], [5.36, 1.6, 22.01], [4.14, 3.97, 22.01], [5.53, 6.27, 21.89], [9.54, -0.8, 21.83], [8.1, 1.49, 21.89], [6.81, 3.85, 22.01], [8.18, 6.21, 21.88], [12.23, -0.75, 21.83], [10.84, 1.55, 21.83], [9.53, 3.86, 21.88], [10.06, 3.41, 18.51], [12.15, 1.18, 18.54], [2.07, 4.09, 18.52], [14.24, -1.0, 18.51], [4.22, 1.89, 18.58], [4.96, 4.81, 18.58], [-0.0, 6.28, 18.48], [6.3, -0.26, 18.52], [7.12, 2.71, 18.58], [7.94, 5.58, 18.52], [8.32, -2.42, 18.51], [9.21, 0.51, 18.54], [11.26, -1.7, 18.54], [8.82, 2.23, 19.69], [10.87, -0.0, 19.68], [11.68, 2.86, 19.7], [12.95, -2.13, 19.7], [2.96, 0.66, 19.69], [3.66, 3.53, 19.69], [9.62, 5.13, 19.69], [5.07, -1.48, 19.69], [5.98, 1.4, 19.69], [6.66, 4.48, 19.69], [1.62, 5.77, 19.69], [8.0, -0.73, 19.7], [4.53, 6.53, 19.69], [-4.09, 8.65, 1.37], [-0.03, 1.55, 1.37], [-1.41, 3.92, 1.4], [-2.73, 6.32, 1.39], [-1.35, 8.66, 1.39], [2.69, 1.56, 1.36], [1.31, 3.89, 1.39], [-0.01, 6.27, 1.43], [1.39, 8.6, 1.39], [5.45, 1.56, 1.36], [4.06, 3.9, 1.36], [2.73, 6.23, 1.4], [4.09, 8.61, 1.37], [8.15, 1.55, 1.36], [6.77, 3.94, 1.36], [5.43, 6.28, 1.36], [-2.73, 7.86, 3.58], [1.34, 0.78, 3.58], [-0.04, 3.12, 3.59], [-1.38, 5.49, 3.6], [-0.0, 7.85, 3.58], [4.07, 0.79, 3.58], [2.7, 3.12, 3.58], [1.34, 5.47, 3.6], [2.72, 7.83, 3.58], [6.79, 0.77, 3.58], [5.42, 3.12, 3.58], [4.07, 5.47, 3.58], [5.43, 7.84, 3.58], [9.5, 0.77, 3.58], [8.12, 3.12, 3.59], [6.78, 5.48, 3.58], [-1.38, 7.06, 5.77], [2.7, -0.01, 5.8], [1.34, 2.32, 5.8], [-0.03, 4.68, 5.79], [1.35, 7.04, 5.78], [5.43, -0.01, 5.79], [4.06, 2.33, 5.8], [2.69, 4.67, 5.79], [4.05, 7.05, 5.79], [8.15, -0.01, 5.79], [6.78, 2.34, 5.8], [5.41, 4.69, 5.79], [6.77, 7.06, 5.79], [10.86, -0.01, 5.8], [9.49, 2.34, 5.8], [8.12, 4.71, 5.79], [-0.03, 6.26, 7.95], [4.08, -0.78, 7.99], [2.71, 1.55, 8.03], [1.31, 3.86, 8.0], [2.68, 6.22, 7.98], [6.8, -0.81, 7.99], [5.43, 1.55, 7.99], [4.04, 3.88, 8.0], [5.38, 6.26, 7.96], [9.49, -0.81, 8.01], [8.12, 1.55, 8.02], [6.75, 3.9, 7.98], [8.1, 6.3, 7.98], [12.22, -0.77, 8.03], [10.83, 1.55, 8.03], [9.46, 3.92, 8.0], [1.26, 5.43, 10.17], [0.03, 7.8, 10.16], [4.12, 0.74, 10.3], [2.65, 3.07, 10.32], [3.94, 5.44, 10.18], [2.73, 7.75, 10.31], [6.82, 0.72, 10.29], [5.4, 3.07, 10.27], [6.78, 5.5, 10.08], [5.43, 7.88, 10.27], [9.48, 0.73, 10.36], [8.11, 3.15, 10.31], [-1.41, 5.54, 10.16], [-2.7, 7.9, 10.31], [1.3, 0.78, 10.35], [-0.11, 3.12, 10.29], [7.42, 7.14, 12.52], [9.65, 4.94, 12.51], [4.87, -1.41, 12.49], [0.92, 2.89, 12.49], [1.77, 5.88, 12.5], [7.89, -0.65, 12.5], [2.88, 0.73, 12.48], [3.85, 3.66, 12.47], [4.5, 6.67, 12.51], [10.88, -0.0, 12.51], [5.82, 1.47, 12.48], [6.81, 4.13, 12.48], [8.84, 2.1, 12.49], [-1.7, 6.71, 13.62], [0.48, 4.6, 13.62], [1.2, 7.52, 13.61], [2.57, 2.42, 13.66], [3.38, 5.33, 13.66], [9.59, -1.14, 13.68], [4.58, 0.25, 13.66], [5.46, 3.15, 13.7], [6.27, 6.06, 13.9], [12.54, -0.53, 13.65], [7.51, 1.0, 13.68], [8.41, 3.82, 13.71], [10.51, 1.7, 13.65], [7.97, 5.55, 14.9], [10.08, 3.37, 14.87], [0.0, 6.28, 14.81], [12.16, 1.2, 14.87], [2.12, 4.12, 14.84], [2.91, 7.03, 14.87], [3.33, -0.98, 14.85], [4.2, 1.92, 14.86], [5.04, 4.85, 14.9], [11.29, -1.66, 14.93], [6.26, -0.23, 14.84], [7.13, 2.65, 14.89], [9.2, 0.5, 14.88], [9.63, 5.07, 16.08], [11.74, 2.9, 16.09], [1.67, 5.8, 16.08], [2.94, 0.72, 16.1], [3.77, 3.62, 16.11], [4.58, 6.53, 16.12], [5.01, -1.45, 16.08], [5.86, 1.45, 16.11], [6.69, 4.34, 16.13], [12.97, -2.17, 16.11], [7.93, -0.7, 16.1], [8.8, 2.19, 16.11], [10.88, 0.02, 16.11], [8.37, 3.87, 17.35], [10.47, 1.69, 17.32], [0.43, 4.59, 17.32], [12.56, -0.49, 17.33], [2.51, 2.4, 17.33], [3.33, 5.31, 17.35], [9.2, 6.76, 17.34], [4.61, 0.24, 17.34], [5.43, 3.14, 17.38], [6.26, 6.04, 17.35], [6.69, -1.92, 17.33], [7.54, 0.98, 17.34], [9.6, -1.2, 17.32], [5.74, 5.46, 11.77]]}, "notes_on_the_results": {"doubts": ["For O on a site, at the interface: the host can rebuild around it into a structure that is 1.35 eV lower in r²SCAN, at the relaxations' settings. That was set aside, so its forms here are only metastable."]}, "run_times": ["search for forms and paths on the learned potential PET-MAD, 15 runs (108 to 188 atoms): 3 to 823 s each on 8 vCPUs (AMD EPYC, Intel Xeon).", "search for forms and paths on the learned potential PET-MAD (188 atoms): 2,634 s on 16 vCPUs (AMD EPYC).", "r²SCAN relaxations of forms, paths and saddles in the DFT code, 19 runs (187 to 188 atoms): 431 to 6,095 s each on 16 vCPUs (AMD EPYC, AMD EPYC 9755, Intel Xeon, Intel Xeon 6975P-C).", "r²SCAN single point, with a search for lower electronic states, in the DFT code, 14 runs (109 to 188 atoms): 42 to 100 s each on one H100.", "PBEsol stresses of the perfect crystal, for its lattice, in the DFT code (1 atoms): 5 s on 16 vCPUs (AMD EPYC).", "PBEsol single point, with a search for lower electronic states, in the DFT code, 5 runs (108 to 188 atoms): 28 to 49 s each on one H100.", "RPBE stresses of the perfect crystal, for its lattice, in the DFT code (1 atoms): 5 s on 16 vCPUs (AMD EPYC).", "RPBE single point, with a search for lower electronic states, in the DFT code, 5 runs (108 to 188 atoms): 30 to 51 s each on one H100.", "r²SCAN single point, with a search for lower electronic states, in the DFT code, 2 runs (108 to 188 atoms): 643 to 1,999 s each on 16 vCPUs (AMD EPYC, Intel Xeon 6975P-C).", "r²SCAN single point, with a search for lower electronic states, in the DFT code, 2 runs (108 to 187 atoms): 49 to 126 s each on one H200.", "PBEsol single point, with a search for lower electronic states, in the DFT code, 2 runs (108 to 187 atoms): 22 to 70 s each on one H200.", "RPBE single point, with a search for lower electronic states, in the DFT code, 2 runs (108 to 187 atoms): 22 to 74 s each on one H200.", "r²SCAN relaxations of forms, paths and saddles in the DFT code, 5 runs (108 to 109 atoms): 278 to 2,405 s each on 8 vCPUs (AMD EPYC, Intel Xeon).", "PBEsol single point, with a search for lower electronic states, in the DFT code, 2 runs (109 atoms): 147 to 233 s each on 16 vCPUs (AMD EPYC 9755, Intel Xeon).", "RPBE single point, with a search for lower electronic states, in the DFT code, 2 runs (109 atoms): 209 to 275 s each on 16 vCPUs (AMD EPYC 9755, Intel Xeon)."]}